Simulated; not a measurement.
{"series": "The ideal strength of fcc crystals in uniaxial strain normal to (1 1 0)", "what_changes": "the crystal", "about": "These values are gathered from the members' own records, and the series may have further members that aren't given here. A pair of members is compared in the methods that have both. The methods disagree on it if two put it in opposite orders, each by more than any stated margin, and it's otherwise too close to tell if one is within that margin. Signs are counted likewise. A percentage is null where the mean size is within the margin. Agreement between methods doesn't show that they're right.", "quantities": [{"quantity": "the peak stress, in GPa", "methods_and_checks": ["The ideal strength is the first peak of the true stress against the engineering strain, along a path that keeps the cell's periodicity and the symmetry that the load leaves. It is an upper bound for a crystal with no defects, and real ones usually fail far below it. Each functional followed its own path in VASP 6.6.1 (a patched build). Values of this sort haven't been checked against measurements."], "members": [{"member": "fcc Al", "note": "In r²SCAN the path becomes unstable at about 15.6% strain and 10.9 GPa, which is 91% of its highest stress, by a soft phonon at q = (0.5, 0.5, -0.5). Beyond that the crystal would leave this path. It may fail there, or turn into a less symmetric form that carries more, which wasn't followed. The functionals peak at very different strains, so they may not fail in the same way.", "r2SCAN": 12.0, "PBEsol": 11.8, "RPBE": 10.4}, {"member": "fcc Cu", "note": "In r²SCAN the path becomes unstable at about 13.2% strain and 18.1 GPa, which is 80% of its highest stress, by a long elastic wave that runs along about (0.7, 0, 0.7) in x, y and z and moves the atoms along (-0.7, 0, 0.8). Beyond that the crystal would leave this path. It may fail there, or turn into a less symmetric form that carries more, which wasn't followed.", "r2SCAN": 22.5, "PBEsol": 23.6, "RPBE": 17.2}, {"member": "fcc Ru", "note": "In r²SCAN the path becomes unstable at about 4.4% strain and 22.5 GPa, which is 42% of its highest stress, by a soft phonon at q = (1, 0, 0). Beyond that the crystal would leave this path. It may fail there, or turn into a less symmetric form that carries more, which wasn't followed. At the highest stress, r²SCAN has a state with moments of up to 0.97 μB that is 60.4 meV an atom lower. On the same structure its stress is about 34.6 GPa, against 53.7 without spin.", "r2SCAN": 53.7, "PBEsol": 55.3, "RPBE": 46.6}, {"member": "fcc Rh", "note": "In r²SCAN the path becomes unstable at about 11.7% strain and 31.5 GPa, which is 87% of its highest stress, by a soft phonon at q = (0.5, 0.5, -0.5). Beyond that the crystal would leave this path. It may fail there, or turn into a less symmetric form that carries more, which wasn't followed. At the highest stress, r²SCAN has a state with moments of up to 1.53 μB that is 77.4 meV an atom lower. On the same structure its stress is about 30.0 GPa, against 36.0 without spin.", "r2SCAN": 36.0, "PBEsol": 38.9, "RPBE": 30.5}, {"member": "fcc Ir", "note": "In r²SCAN the path becomes unstable at about 9.2% strain and 39.9 GPa, which is 87% of its highest stress, by a soft phonon at q = (0.5, 0.5, -0.5). Beyond that the crystal would leave this path. It may fail there, or turn into a less symmetric form that carries more, which wasn't followed.", "r2SCAN": 45.8, "PBEsol": 48.0, "RPBE": 40.4}], "agreement": {"margin": 0.2, "all methods": {"on_each_member's_sign": {"agree": 5, "disagree": 0}, "on_each_pair's_order": {"agree": 10, "disagree": 0}}, "PBEsol against r2SCAN": {"on_each_member's_sign": {"agree": 5, "disagree": 0}, "on_each_pair's_order": {"agree": 10, "disagree": 0}, "mean_difference": 1.52, "mean_absolute_difference_as_percent_of_the_mean_size": 4.7, "mean_absolute_difference_in_changes_between_members_as_percent_of_their_mean_size": 6.8}, "RPBE against r2SCAN": {"on_each_member's_sign": {"agree": 5, "disagree": 0}, "on_each_pair's_order": {"agree": 10, "disagree": 0}, "mean_difference": -4.98, "mean_absolute_difference_as_percent_of_the_mean_size": 14.6, "mean_absolute_difference_in_changes_between_members_as_percent_of_their_mean_size": 10.5}}}, {"quantity": "the strain at the peak, in per cent", "methods_and_checks": ["The ideal strength is the first peak of the true stress against the engineering strain, along a path that keeps the cell's periodicity and the symmetry that the load leaves. It is an upper bound for a crystal with no defects, and real ones usually fail far below it. Each functional followed its own path in VASP 6.6.1 (a patched build). Values of this sort haven't been checked against measurements."], "members": [{"member": "fcc Al", "note": "In r²SCAN the path becomes unstable at about 15.6% strain and 10.9 GPa, which is 91% of its highest stress, by a soft phonon at q = (0.5, 0.5, -0.5). Beyond that the crystal would leave this path. It may fail there, or turn into a less symmetric form that carries more, which wasn't followed. The functionals peak at very different strains, so they may not fail in the same way.", "r2SCAN": 30.0, "PBEsol": 57.0, "RPBE": 54.0}, {"member": "fcc Cu", "note": "In r²SCAN the path becomes unstable at about 13.2% strain and 18.1 GPa, which is 80% of its highest stress, by a long elastic wave that runs along about (0.7, 0, 0.7) in x, y and z and moves the atoms along (-0.7, 0, 0.8). Beyond that the crystal would leave this path. It may fail there, or turn into a less symmetric form that carries more, which wasn't followed.", "r2SCAN": 39.0, "PBEsol": 42.0, "RPBE": 40.5}, {"member": "fcc Ru", "note": "In r²SCAN the path becomes unstable at about 4.4% strain and 22.5 GPa, which is 42% of its highest stress, by a soft phonon at q = (1, 0, 0). Beyond that the crystal would leave this path. It may fail there, or turn into a less symmetric form that carries more, which wasn't followed. At the highest stress, r²SCAN has a state with moments of up to 0.97 μB that is 60.4 meV an atom lower. On the same structure its stress is about 34.6 GPa, against 53.7 without spin.", "r2SCAN": 21.0, "PBEsol": 21.0, "RPBE": 21.0}, {"member": "fcc Rh", "note": "In r²SCAN the path becomes unstable at about 11.7% strain and 31.5 GPa, which is 87% of its highest stress, by a soft phonon at q = (0.5, 0.5, -0.5). Beyond that the crystal would leave this path. It may fail there, or turn into a less symmetric form that carries more, which wasn't followed. At the highest stress, r²SCAN has a state with moments of up to 1.53 μB that is 77.4 meV an atom lower. On the same structure its stress is about 30.0 GPa, against 36.0 without spin.", "r2SCAN": 45.0, "PBEsol": 45.0, "RPBE": 45.0}, {"member": "fcc Ir", "note": "In r²SCAN the path becomes unstable at about 9.2% strain and 39.9 GPa, which is 87% of its highest stress, by a soft phonon at q = (0.5, 0.5, -0.5). Beyond that the crystal would leave this path. It may fail there, or turn into a less symmetric form that carries more, which wasn't followed.", "r2SCAN": 15.0, "PBEsol": 18.0, "RPBE": 15.0}], "agreement": {"margin": 2.0, "all methods": {"on_each_member's_sign": {"agree": 5, "disagree": 0}, "on_each_pair's_order": {"agree": 8, "disagree": 2}}, "PBEsol against r2SCAN": {"on_each_member's_sign": {"agree": 5, "disagree": 0}, "on_each_pair's_order": {"agree": 8, "disagree": 2}, "mean_difference": 6.6, "mean_absolute_difference_as_percent_of_the_mean_size": 22.0, "mean_absolute_difference_in_changes_between_members_as_percent_of_their_mean_size": 73.1}, "RPBE against r2SCAN": {"on_each_member's_sign": {"agree": 5, "disagree": 0}, "on_each_pair's_order": {"agree": 8, "disagree": 2}, "mean_difference": 5.1, "mean_absolute_difference_as_percent_of_the_mean_size": 17.0, "mean_absolute_difference_in_changes_between_members_as_percent_of_their_mean_size": 63.5}}}]}